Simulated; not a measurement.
{"formula": "Ca2Sc3Sb4", "space_group": "P2_1/c", "property": "Bader charges", "method": {"name": "r²SCAN+rVV10, with Bader's analysis of the density", "program": "our DFT code", "known_error": "In our tests on over 100 crystals, our DFT code's and VASP's mean charges of an element differed by 0.01 e in the median, and by about 0.3 e at most, in perchlorates, where our DFT code's match a calculation with all the electrons."}, "notes": ["Sites are numbered by element in the order of the structure's list, and are given only where an element's atoms differ by 0.05 e or more.", "A Bader charge is not an oxidation state: in a salt it's usually smaller, and in an alloy it also counts how the atoms share the space.", "Our own script averages the atoms' charges, and gives any maximum of the density on a bond between two like atoms of a non-metal or metalloid to those atoms.", "Electrons between the atoms, as in an electride, count as an atom's unless the density has a maximum there.", "The values leave out spin–orbit coupling."], "caution": "The crystal's structure or ground state is in some doubt; see the notes after the results.", "values": {"mean_charges_e": {"Ca": 1.38, "Sc": 1.49, "Sb": -1.81}, "charges_of_unlike_sites_e": {"Sb1": -1.77, "Sb2": -1.85}, "mean_basin_volumes_Å3": {"Ca": 14.8, "Sc": 12.8, "Sb": 40.9}}, "structure": {"cell": {"a": 8.03, "b": 7.952, "c": 7.919, "beta": 113.73}, "sites": [["Ca", "4e", 0.3111, 0.177, 0.4545], ["Sc", "2a", 0, 0, 0], ["Sc", "4e", 0.2502, 0.6468, 0.2565], ["Sb", "4e", 0.0009, 0.6513, 0.853], ["Sb", "4e", 0.4043, 0.547, 0.6675]], "relaxed_in": "r²SCAN+rVV10", "starting_structure": "a guess, made by putting other elements into another crystal's structure, and relaxing or resizing it with learned potentials"}, "ground_state": {"method": "r²SCAN+rVV10", "program": "our DFT code", "energy_above_hull_meV_per_atom": 3, "magnetic_order": "ferromagnetic"}, "notes_on_the_results": {"notes": ["The remaining notes are on the crystal's structure and ground state.", "DFT often gives a metal weak moments that the real one lacks, so this one's may not be real."]}, "run_times": {"this_property": ["Our DFT code, r²SCAN+rVV10 single point with Bader charges (18 atoms, 192 k-points, spin-polarised): 1.9 min on 16 vCPUs (AMD EPYC)."]}}